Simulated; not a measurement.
{"title": "Electromigration barriers: the Sc vacancy in ScSi", "crystal": {"formula": "ScSi", "structure": "CrB type", "space group": "Cmcm (63)", "r²SCAN conventional cell's edges in Å, and its angles": [3.992, 9.892, 3.663, 90.0, 90.0, 90.0]}, "method": "Plane-wave PAW DFT in our DFT code, in a periodic cell of 96 sites, at the perfect crystal's lattice at 0 K, with no spin–orbit coupling or zero-point energy. The learned potential PET-MAD proposed the starting structures, and gives none of the values. Structures and vibrations are r²SCAN's, without spin, with 0.25 eV of Gaussian smearing and k-points about 0.25 Å⁻¹ apart. Energies are single points on an interpolated mesh that is three times as fine, extrapolated from 0.15 eV of smearing to none, each with a search for lower electronic and magnetic states at 0.39 Å⁻¹. PBEsol and RPBE take those structures, scaled to their own volumes of the crystal. The smooth cutoff's middle is 360 eV in r²SCAN and 360 eV in the others. Each energy is corrected to zero pressure, by r²SCAN's stress and bulk modulus.", "lab_check": "This method missed its lab check. The main method differed from the measured values of 12 energies of vacancies' formation and migration by 12% on average; 5 elements' activation energies of self-diffusion by 3% on average; 5 elements' diffusion coefficients at high temperatures by a factor of 6.9 on average (all too low); 7 tracers' activation energies in compounds by 27% on average (5 too high); and 4 tracers' diffusion coefficients in compounds by a factor of 110 on average (all too low). Those are in Al, Co, Cu, Mo, MoSi2, Ni2Si, Ni3Al, NiAl, TiAl and W, and we found no firm value for Ru, Rh or Ir. Only the compounds' tracers were outside our limits. Compounds were taken as exactly stoichiometric, though a slight excess of one element can move their energies by more than these misses.", "our_tests": "In r²SCAN, in five or six crystals of high symmetry, cells of over twice the size moved 24 single defects' formation energies by 2% on average (0.13 eV at most), and 10 vacancies' barriers by 2% (0.08 eV). One of those cells' 9 searches for an interstitial missed its lowest form, by 0.2 eV. Denser k-points moved such energies by under 1% on average, and prefactors by up to threefold. A second search, on another potential, repeated 20 of 20 defects' barriers, and VASP's single points differed on 13 by under 1% on average (0.04 eV at most). A search can still miss a lower form or route. ", "about": "As this defect travels it carries 1 Sc atom the other way. A migration barrier is the highest saddle of the lowest route found on which the defect advances without end, over the lowest form that has the same atoms, which needn't lie on that route. How much it carries depends on its number too, so the activation energy adds its formation energy, with atoms taken from or given to the bulk. That is an effective energy at 300 °C, with the chemical potentials that the bulk's single defects set at the exact composition. Rates are from classical harmonic transition-state theory, with the forms in equilibrium with each other, and are poor for barriers under about 0.15 eV. All methods use r²SCAN's vibrations of all the free atoms, in which any mode under 1.0 THz counts as that, but for a saddle's unstable one. Diffusion is that of a walk on the listed hops. A hop with no prefactor of its own takes that of r²SCAN's limiting one, and a form with no vibrations of its own takes the entropy of r²SCAN's lowest. The walk's count of parallel paths can be threefold off. The temperatures stand for a working chip, an accelerated test and the hottest step in making its wiring, at zero pressure. The current's force isn't calculated here. Lengths are in Å, volumes in Å³, charges in e and moments in μB. Bader charges are rough, and are left out where the program found their basins unstable.", "search": {"about": "The potential tried hops of near atoms of either element into an empty site, and of two in a chain where one alone fell back. The defect had to stay within about 5 Å across, with at most three further misplaced atoms or empty sites. It sought no saddle over 7 eV. r²SCAN screened the likely hops by single points, and refined the lowest routes by climbing-image elastic bands.", "on the potential": {"forms": 43, "elastic bands": 142}, "in r²SCAN": {"single points": 5, "relaxations": 1, "elastic bands": 2}}, "effective formation energy of its lowest form, eV": {"r²SCAN": 2.12, "PBEsol": 2.26, "RPBE": 1.94, "spread": "0.32 eV, or 15% of their mean size"}, "supercell": [[-7.9832, 9.8915, 0.0], [7.9832, 9.8915, 0.0], [7.9832, 0.0, -10.9901]], "perfect crystal, in r²SCAN": {"Si": {"mean Bader charge": -1.47, "mean Bader volume": 24.4}, "Sc": {"mean Bader charge": 1.47, "mean Bader volume": 11.7}}, "forms, with energies over each method's lowest": [{"form": 1, "energy, eV": {"r²SCAN": 0.0, "PBEsol": 0.0, "RPBE": 0.0}, "in r²SCAN": {"parts": [{"part": "Sc vacancy", "neighbours": {"Si": "4 at 2.72, 1 at 2.80, 2 at 2.95", "Sc": "2 at 3.27"}, "neighbours in the perfect cell": {"Si": "5 at 2.77, 2 at 2.95", "Sc": "2 at 3.30"}, "neighbours' mean Bader charges": {"Si": -1.25, "Sc": 1.49}}], "structure": {"elements, in order": "Si48Sc47", "positions": [[-1.9958, 10.6668, -0.9159], [-1.9956, 9.0931, -2.7462], [5.9872, 10.6964, -8.2512], [5.9873, 9.0932, -10.0748], [7.9933, 15.6279, -8.2492], [7.9389, 14.0615, -10.1017], [7.9856, 5.7442, -8.241], [7.9811, 4.1461, -10.0707], [1.99, 10.6912, -4.5745], [1.996, 9.0975, -6.4108], [1.9884, 10.6992, -0.9156], [1.9906, 9.0998, -2.7431], [9.9729, 10.6915, -8.2472], [9.9742, 9.0998, -10.0781], [3.9896, 15.6353, -4.5803], [3.9867, 14.0386, -6.4113], [4.0029, 15.6327, -0.9155], [3.9945, 14.0376, -2.7506], [3.9894, 5.744, -8.2409], [3.9944, 4.1461, -10.0706], [2.0018, 10.6915, -8.2474], [2.0006, 9.0995, -10.078], [3.9813, 5.736, -4.5732], [3.9868, 4.147, -6.4106], [3.9878, 5.7388, -0.9162], [4.037, 4.1692, -2.7211], [3.9816, 15.6269, -8.2497], [4.0368, 14.0603, -10.1024], [5.9873, 10.6829, -4.5769], [5.9873, 9.0869, -6.4048], [5.9875, 10.6821, -0.9156], [5.9875, 9.0869, -2.7461], [5.9874, 0.7916, -8.2448], [13.9705, 9.0875, -10.0753], [0.0018, 5.7438, -4.5803], [7.9883, 14.0386, -6.4111], [-0.0111, 5.741, -0.9156], [-0.0028, 4.1457, -2.7511], [0.0113, 15.6282, -4.5735], [7.9892, 4.1466, -6.4107], [0.0033, 15.6307, -0.9164], [-0.0441, 14.062, -2.7212], [9.9845, 10.6914, -4.5745], [9.9795, 9.0974, -6.4109], [-5.9807, 10.699, -0.9155], [2.0007, 18.9913, -2.743], [-1.9962, 10.6965, -4.5706], [-1.9959, 9.0871, -6.4169], [-1.9958, 6.3164, -2.7567], [5.9877, 13.4679, -8.226], [5.9873, 6.3164, -10.0642], [0.0027, 8.5105, -8.2482], [7.9746, 11.2751, -10.0773], [7.9818, 8.5195, -8.2415], [7.9815, 1.3732, -10.0771], [1.9902, 13.4652, -4.5661], [1.9952, 6.3245, -6.4105], [2.0187, 13.4713, -0.9158], [1.9881, 6.3248, -2.7386], [9.9725, 13.4657, -8.2558], [9.9717, 6.3249, -10.083], [3.9931, 18.4107, -4.5794], [3.9907, 11.2655, -6.4052], [-3.9872, 8.5125, -0.9154], [3.9934, 11.2646, -2.7441], [3.9929, 8.5192, -8.2416], [11.9766, 11.2646, -10.0773], [2.0025, 13.4657, -8.2561], [9.9864, 16.2167, -10.0831], [3.9887, 8.5106, -4.573], [3.9907, 1.3738, -6.4165], [3.9891, 8.5075, -0.9158], [-3.983, 11.2751, -2.7442], [11.9722, 8.5103, -8.2486], [4.0001, 11.2748, -10.0776], [5.9874, 13.459, -4.5812], [5.9876, 6.3238, -6.4185], [-1.9955, 3.5657, -0.9156], [5.9876, 6.2855, -2.7351], [5.9877, 3.5678, -8.2402], [5.9873, 16.177, -10.088], [-0.0015, 8.519, -4.5798], [7.984, 11.2656, -6.4056], [-0.0046, 8.5123, -0.9151], [7.9813, 11.2645, -2.7443], [7.9862, 8.5109, -4.5736], [0.0012, 11.2651, -6.4164], [0.002, 18.3984, -0.9155], [-0.0088, 11.2754, -2.7447], [2.0018, 3.5741, -4.5662], [1.9966, 16.2161, -6.411], [1.9731, 3.5797, -0.9164], [2.004, 16.2171, -2.7386], [5.9882, 3.5763, -4.5969], [5.9873, 16.2153, -6.4029]]}}}], "hops, with energies likewise": [{"hop": 1, "from form": 1, "to form": 1, "moves": ["Sc goes 3.46 Å along about ⟨2-12⟩, from Sc's site to Sc's site"], "saddle, eV": {"r²SCAN": 2.24, "PBEsol": 2.24, "RPBE": 2.09}, "r²SCAN Vineyard prefactor from form 1, THz": 16.0}, {"hop": 2, "from form": 1, "to form": 1, "moves": ["Sc goes 3.23 Å along about ⟨01-2⟩, from Sc's site to Sc's site"], "saddle, eV": {"r²SCAN": 2.87, "PBEsol": 2.82, "RPBE": 2.64}, "r²SCAN Vineyard prefactor from form 1, THz": 18.0}], "directions": {"along a": {"the hops in one period of r²SCAN's route, each in some orientation and sense": [1, 1], "limiting hop": {"r²SCAN": 1, "PBEsol": 1, "RPBE": 1}, "migration barrier, eV": {"r²SCAN": 2.24, "PBEsol": 2.24, "RPBE": 2.09, "spread": "0.15 eV, or 7% of their mean size"}, "activation energy, with its formation, eV": {"r²SCAN": 4.36, "PBEsol": 4.5, "RPBE": 4.03, "spread": "0.48 eV, or 11% of their mean size"}, "r²SCAN migration volume": 5.8, "rates": {"r²SCAN unstable mode, i THz": 3.9, "r²SCAN Vineyard prefactor from form 1, in the fixed cell, THz": 16.0, "prefactor with thermal expansion, as used, THz": 67.0, "log10 of the passages over one such saddle each way, per second, over the number of defects in the lowest form": {"100 °C": {"r²SCAN": -16.4, "PBEsol": -16.5, "RPBE": -14.4, "spread": 2.1}, "300 °C": {"r²SCAN": -5.9, "PBEsol": -5.9, "RPBE": -4.5, "spread": 1.4}, "400 °C": {"r²SCAN": -3.0, "PBEsol": -3.0, "RPBE": -1.8, "spread": 1.2}}}, "log10 of the defect's own diffusion coefficient at 300 °C, in cm²/s": {"r²SCAN": -21.0, "PBEsol": -21.0, "RPBE": -19.6}, "limiting saddle, in r²SCAN": {"moving atoms": [{"element": "Sc", "off the straight line": 0.0, "neighbours": {"Si": "2 at 2.50, 2 at 3.24, 2 at 3.39", "Sc": "2 at 3.19, 2 at 3.34"}, "Bader charge": 1.44, "Bader volume": 13.8}], "structure": {"elements, in order": "Si48Sc47", "positions": [[-2.1523, 10.4105, -1.0506], [-2.035, 8.9624, -2.8593], [6.0401, 10.7601, -8.3423], [5.9575, 9.0896, -10.0843], [8.0224, 15.7663, -8.1309], [8.14, 14.318, -9.9394], [7.9874, 5.754, -8.2397], [7.9936, 4.1546, -10.0662], [1.9995, 10.6893, -4.5858], [2.0124, 9.1127, -6.418], [1.8488, 10.7313, -0.863], [1.9863, 9.1176, -2.7329], [9.9251, 10.6683, -8.2824], [9.9627, 9.1002, -10.0924], [3.9749, 15.6161, -4.5721], [3.9879, 14.0395, -6.4042], [3.9992, 15.6067, -0.9072], [3.9833, 14.0149, -2.7411], [4.0067, 5.7518, -8.2202], [3.9993, 4.1434, -10.0501], [2.0041, 10.7139, -8.249], [1.9881, 9.122, -10.083], [4.0036, 5.737, -4.5484], [4.0039, 4.1528, -6.3899], [4.008, 5.7371, -0.8977], [4.0457, 4.1689, -2.7077], [4.0012, 15.611, -8.2572], [4.1388, 13.9972, -10.1271], [5.9796, 10.6835, -4.5802], [5.9889, 9.1133, -6.4334], [5.9771, 10.6825, -0.924], [5.9832, 9.0832, -2.7505], [5.9799, 0.8027, -8.2548], [13.9794, 9.0938, -10.0808], [0.0149, 5.7453, -4.5515], [8.0208, 14.0569, -6.389], [-0.0088, 5.7433, -0.9092], [0.0075, 4.143, -2.7353], [-0.0014, 15.6154, -4.5566], [7.9911, 4.1537, -6.4099], [0.03, 15.639, -0.9058], [-0.0527, 13.9688, -2.6478], [9.9668, 10.6845, -4.6001], [9.967, 9.1003, -6.4417], [-5.9951, 10.6937, -0.9401], [1.9807, 18.9769, -2.7699], [-2.0334, 10.6719, -4.6011], [-2.0108, 9.0919, -6.4386], [-2.0052, 6.265, -2.7572], [6.0219, 13.5171, -8.1715], [5.9882, 6.32, -10.062], [0.0094, 8.5722, -8.2329], [6.9846, 12.3647, -10.9899], [7.9699, 8.5613, -8.2823], [7.9803, 1.3844, -10.0867], [1.9794, 13.4563, -4.5643], [2.0352, 6.3469, -6.3628], [2.023, 13.4797, -0.8882], [2.0016, 6.3296, -2.7155], [10.0057, 13.4626, -8.2117], [9.9847, 6.3314, -10.0849], [3.9522, 18.3819, -4.6274], [4.008, 11.2724, -6.4258], [-4.0426, 8.4532, -0.9415], [3.9639, 11.252, -2.7242], [3.995, 8.5372, -8.2511], [11.9806, 11.2631, -10.0834], [2.0236, 13.4766, -8.266], [10.03, 16.2755, -10.0486], [3.9954, 8.5147, -4.5757], [3.9711, 1.3719, -6.4447], [3.986, 8.5058, -0.9053], [-4.0181, 11.2661, -2.7783], [11.969, 8.5076, -8.2745], [3.9643, 11.2489, -10.1018], [5.9917, 13.4569, -4.5748], [5.9995, 6.3398, -6.407], [-1.9928, 3.5613, -0.9035], [6.0009, 6.2758, -2.7077], [5.996, 3.5756, -8.2353], [6.0209, 16.1916, -10.0607], [0.0138, 8.5079, -4.6169], [7.9744, 11.2767, -6.4102], [-0.0334, 8.5369, -0.9295], [7.9747, 11.2616, -2.7548], [7.9713, 8.4974, -4.5831], [-0.0043, 11.2718, -6.4154], [-0.0008, 18.4086, -0.9282], [-0.0346, 11.2116, -2.8185], [2.0164, 3.5739, -4.5453], [1.9921, 16.214, -6.4145], [1.9901, 3.574, -0.9067], [1.9924, 16.1915, -2.739], [5.9963, 3.5605, -4.5799], [5.9736, 16.2208, -6.3732]]}}}, "along b": {"the hops in one period of r²SCAN's route, each in some orientation and sense": [2, 1], "limiting hop": {"r²SCAN": 2, "PBEsol": 2, "RPBE": 2}, "migration barrier, eV": {"r²SCAN": 2.87, "PBEsol": 2.82, "RPBE": 2.64, "spread": "0.23 eV, or 8% of their mean size"}, "activation energy, with its formation, eV": {"r²SCAN": 4.99, "PBEsol": 5.08, "RPBE": 4.58, "spread": "0.50 eV, or 10% of their mean size"}, "r²SCAN migration volume": 9.8, "rates": {"r²SCAN unstable mode, i THz": 5.1, "r²SCAN Vineyard prefactor from form 1, in the fixed cell, THz": 18.0, "prefactor with thermal expansion, as used, THz": 200.0, "log10 of the passages over one such saddle each way, per second, over the number of defects in the lowest form": {"100 °C": {"r²SCAN": -24.5, "PBEsol": -23.8, "RPBE": -21.4, "spread": 3.1}, "300 °C": {"r²SCAN": -10.9, "PBEsol": -10.5, "RPBE": -8.9, "spread": 2.0}, "400 °C": {"r²SCAN": -7.2, "PBEsol": -6.8, "RPBE": -5.5, "spread": 1.7}}}, "log10 of the defect's own diffusion coefficient at 300 °C, in cm²/s": {"r²SCAN": -25.5, "PBEsol": -25.1, "RPBE": -23.6}, "limiting saddle, in r²SCAN": {"moving atoms": [{"element": "Sc", "off the straight line": 0.0, "neighbours": {"Si": "4 at 2.57", "Sc": "2 at 3.13"}, "Bader charge": 1.47, "Bader volume": 12.8}], "structure": {"elements, in order": "Si48Sc47", "positions": [[-1.9958, 10.6751, -0.9183], [-1.9958, 9.0938, -2.7501], [5.9874, 10.71, -8.2612], [5.9875, 9.105, -10.0755], [8.0107, 15.6248, -8.2631], [7.9582, 14.0796, -10.1254], [7.9631, 5.7471, -8.2121], [7.9611, 4.1507, -10.0449], [2.0055, 10.6696, -4.5758], [2.0076, 9.0871, -6.4097], [1.9967, 10.6933, -0.9198], [1.9949, 9.0897, -2.7436], [9.9673, 10.6959, -8.2437], [9.9694, 9.1134, -10.0776], [4.0139, 15.6322, -4.6084], [4.0118, 14.0358, -6.4413], [4.031, 15.6372, -0.9098], [4.031, 14.0373, -2.7535], [4.0118, 5.7472, -8.2122], [4.0138, 4.1507, -10.045], [2.0076, 10.6959, -8.2437], [2.0055, 9.1134, -10.0776], [4.0166, 5.7034, -4.528], [3.9642, 4.1582, -6.3904], [3.7787, 5.8269, -0.8475], [3.7787, 4.0646, -2.8157], [3.9642, 15.6248, -8.263], [4.0167, 14.0796, -10.1254], [5.9874, 10.678, -4.578], [5.9874, 9.073, -6.3923], [5.9874, 10.6891, -0.9133], [5.9875, 9.1079, -2.7451], [5.9875, 0.8051, -8.233], [13.9707, 9.1055, -10.0739], [-0.0222, 5.7407, -4.6085], [7.9631, 14.0358, -6.4413], [-0.0394, 5.7457, -0.9098], [-0.0393, 4.1458, -2.7535], [-0.025, 15.595, -4.5279], [8.0106, 4.1582, -6.3903], [0.2128, 15.7183, -0.8478], [0.2127, 13.9563, -2.8154], [9.9694, 10.6696, -4.5758], [9.9673, 9.0871, -6.4097], [-5.9883, 10.6933, -0.9198], [1.9967, 18.9812, -2.7436], [-1.9958, 10.6776, -4.5795], [-1.9958, 9.0864, -6.4205], [-1.9958, 6.3234, -2.7669], [5.9875, 13.4719, -8.271], [5.9875, 6.3273, -10.049], [0.0091, 8.5186, -8.2444], [7.9803, 11.286, -10.0822], [7.973, 8.5279, -8.2423], [7.981, 1.3765, -10.0649], [2.0708, 13.4373, -4.6182], [2.0007, 6.3201, -6.4004], [2.0689, 13.4644, -0.8978], [1.9228, 6.3185, -2.7656], [9.9742, 13.4629, -8.2531], [9.904, 6.3457, -10.035], [3.9939, 18.4065, -4.5886], [4.0019, 11.255, -6.4111], [-3.9781, 8.5216, -0.9149], [4.0051, 11.2614, -2.7485], [4.0019, 8.5279, -8.2424], [11.9772, 11.268, -10.0649], [2.0007, 13.4629, -8.253], [10.054, 16.2372, -10.0351], [3.9945, 8.497, -4.5712], [3.9826, 1.3729, -6.409], [3.9961, 8.5171, -0.9122], [-3.9872, 11.266, -2.7512], [11.9658, 8.5186, -8.2444], [3.9945, 11.286, -10.0823], [5.9875, 13.4557, -4.6044], [5.9874, 6.3111, -6.3826], [-1.9958, 3.568, -0.8964], [5.9872, 4.946, -1.8317], [5.9874, 3.5624, -8.2078], [5.9874, 16.2431, -10.0264], [-0.0023, 8.515, -4.5886], [7.973, 11.255, -6.4111], [-0.0135, 8.5217, -0.9149], [7.9697, 11.2614, -2.7485], [7.9804, 8.497, -4.5712], [0.0091, 11.2644, -6.409], [-0.0044, 18.4085, -0.9122], [-0.0044, 11.2661, -2.7512], [1.9208, 3.5458, -4.6184], [1.991, 16.2116, -6.4003], [1.9229, 3.573, -0.8977], [2.069, 16.2101, -2.7655], [5.9874, 3.54, -4.6269], [5.9874, 16.2206, -6.4456]]}}}, "along c": {"the hops in one period of r²SCAN's route, each in some orientation and sense": [1, 1], "limiting hop": {"r²SCAN": 1, "PBEsol": 1, "RPBE": 1}, "energies and rates": "the same as along a", "log10 of the defect's own diffusion coefficient at 300 °C, in cm²/s": {"r²SCAN": -21.1, "PBEsol": -21.1, "RPBE": -19.7}}}, "for reference, copper's vacancy, calculated alike": {"migration barrier, eV": {"r²SCAN": 0.81, "PBEsol": 0.82, "RPBE": 0.69}, "activation energy, with its formation, eV": {"r²SCAN": 1.96, "PBEsol": 2.07, "RPBE": 1.68}}, "run_times": ["r²SCAN relaxation of the crystal, and its stresses in each functional, in our DFT code (4 atoms): 109 s on 16 vCPUs (AMD EPYC).", "r²SCAN relaxation in our DFT code, 2 runs (95 to 96 atoms): 16 to 31 s each on 16 vCPUs (AMD EPYC).", "r²SCAN single point, with a search for lower electronic states, in our DFT code, 2 runs (95 to 96 atoms): 243 to 247 s each on 16 vCPUs (AMD EPYC).", "PBEsol single point, with a search for lower electronic states, in our DFT code, 2 runs (95 to 96 atoms): 124 to 135 s each on 16 vCPUs (AMD EPYC).", "RPBE single point, with a search for lower electronic states, in our DFT code, 2 runs (95 to 96 atoms): 126 to 138 s each on 16 vCPUs (AMD EPYC, Intel Xeon).", "r²SCAN vibrations in our DFT code, 5 runs (95 to 96 atoms): 11 to 195 s each on one H200.", "search for forms and paths on a learned potential (95 atoms): 1,709 s on 16 vCPUs (AMD EPYC).", "r²SCAN single points on proposed structures in our DFT code (95 atoms): 147 s on 16 vCPUs (AMD EPYC).", "r²SCAN climbing-image elastic band in our DFT code, 2 runs (95 atoms): 247 to 274 s each on 16 vCPUs (AMD EPYC).", "r²SCAN single point, with a search for lower electronic states, in our DFT code, 2 runs (95 atoms): 21 to 22 s each on one H200.", "PBEsol single point, with a search for lower electronic states, in our DFT code, 2 runs (95 atoms): 14 to 17 s each on one H200.", "RPBE single point, with a search for lower electronic states, in our DFT code, 2 runs (95 atoms): 16 to 19 s each on one H200."]}